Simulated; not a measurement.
{"formula": "FrAu", "space_group": "Pm-3m", "property": "band gap", "method": {"name": "HSE06, without phonons or spin–orbit coupling, but for the values that name the coupling", "program": "dft", "known_error": "In our tests on 150 semiconductors to which it gave 1 to 4 eV, HSE06 missed the measured gap by 0.3 eV on average, and was up to about 1 eV too narrow in ionic ones."}, "notes": ["The change that spin–orbit coupling makes to the gap is from HSE06 made self-consistent with it.", "The remaining notes are on the crystal's structure and ground state.", "Nearly all the compounds of Fr from which the hull is built are copies of like elements' compounds, so a missing competing phase is likelier than usual."], "values": {"band_gap_eV": 1.1, "gap_type": "indirect", "valence_top_at": "R", "conduction_bottom_at": "X", "least_direct_gap_eV": 1.84, "least_direct_gap_at": "X", "band_gap_with_spin_orbit_eV": 1.08, "least_direct_gap_with_spin_orbit_eV": 1.7}, "structure": {"cell": {"a": 4.343}, "sites": [["Fr", "1a", 0, 0, 0], ["Au", "1b", 0.5, 0.5, 0.5]], "relaxed_in": "r²SCAN", "starting_structure": "a guess, made by putting other elements into another crystal's structure, with its cell estimated from like compounds, by learned potentials and a fit to DFT's volumes"}, "ground_state": {"method": "r²SCAN", "program": "dft", "energy_above_hull_meV_per_atom": 8, "band_gap_eV": 1.26, "band_gap_with_spin_orbit_eV": 1.24, "magnetic_order": "none"}, "notes_on_the_results": {"notes": ["The remaining notes are on the crystal's structure and ground state.", "The crystal lies 8 meV per atom above another structure of this formula, one built by analogy with a form of CsAu, in space group Cmcm."]}, "run_times": {"this_property": ["HSE06 single point (2 atoms, 256 k-points): 5 s on 16 vCPUs (Intel Xeon).", "HSE06 single point with band energies (2 atoms, 54 k-points, bands at 1 k-point): 5 s on 16 vCPUs (Intel Xeon).", "HSE06+SOC single point with band energies (2 atoms, 54 k-points, bands at 1 k-point): 2.0 min on 16 vCPUs (Intel Xeon).", "Together these used 35 vCPU-minutes."]}}